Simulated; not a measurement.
{"title": "Diffusion of Cr through Ti₃SiC₂, as an interstitial", "series": ["Cr in conducting carbides, between the sites", "Guests in Ti₃SiC₂, between the sites"], "method": "Plane-wave PAW DFT in our DFT code, in a neutral periodic cell of the ideal crystal, of fixed size, at 0 K, with no zero-point energy or spin–orbit coupling. The learned potential PET-OMat-S 1.0 proposed starting structures, and gives none of the values. r²SCAN relaxed them with quicker settings: a 2×2×2 k-mesh, a smearing of 0.2 eV, coarser grids, larger cores for a host's late metals, and plane waves that fade out around 390 eV. r²SCAN's energies are single points at those structures, on a 6×6×4 mesh (interpolated from a coarser one) with that cutoff at 510 eV and a search for lower electronic and magnetic states, and are extrapolated from a smearing of 0.1 eV to none. PBEsol, RPBE and optB86b-vdW gave single points on the coarse mesh, with spin only where r²SCAN has moments and with those structures stretched to each one's own lattice, and take r²SCAN's correction for the mesh.", "search": "The potential found 19 forms and tried 68 paths between them. r²SCAN then made 14 relaxations, screened the saddles that could matter by single points, and made 10 climbing-image elastic bands, from bent starts. No saddle's vibrations were calculated. The search lets the guest push out a host atom that stays near, but adds no other defect to the ideal crystal. This is diffusion through the perfect lattice, while in a real film grain boundaries are often much faster.", "definitions": "The migration barrier is the highest saddle of the lowest path found on which the guest can travel without end, over the defect's lowest form. The highest saddle over the guest's own element is the solution energy plus the barrier. The guest comes from body-centred cubic Cr, begun antiferromagnetic, whose atoms' moments, in μB, are 2.5 in r²SCAN, 0.0 in PBEsol, 1.4 in RPBE and 0.8 in optB86b-vdW. The host's formation energy takes its carbon from diamond. A relaxation volume is by how much the defect would swell the crystal at a fixed shape (which the bulk modulus also assumes), and directions are on the conventional cell's three axes.", "known_errors": "Interstitials' barriers in compounds haven't been checked against measurements. In tests, a final mesh 1.6 times as dense moved 9 barriers by 0.01 eV on average (0.4% of their size, and 0.03 eV at most), and 21 vacancies' formation energies by 0.03 eV on average (1.4% of their size, and 0.13 eV at most). Cells of twice the size moved 14 barriers by 0.09 eV on average (3.0% of their size, and 0.39 eV at most), and 12 vacancies' formation energies by 0.07 eV on average (2.3% of their size, and 0.29 eV at most). VASP in our DFT code's place moved 7 barriers by 0.01 eV on average (0.3% of their size, and 0.02 eV at most), and 4 vacancies' formation energies by 0.01 eV on average (0.3% of their size, and 0.02 eV at most). The search can miss a lower path or form. Of 53 routes that a test searched again, twice as hard and with other potentials, 4 ended with a saddle or a resting form over 0.1 eV lower, and 2 with one that much higher, by up to 23% of the barrier. ", "host": {"name": "Ti₃SiC₂", "structure": "layered MAX phase", "space_group": "P6_3/mmc (194)", "r²SCAN lattice constants, Å": [3.067, 3.067, 17.681], "r²SCAN bulk modulus, GPa": 193, "supercell": "192 sites, at least 12.27 Å from their images", "formation energy, eV per atom": {"r²SCAN": -0.97, "PBEsol": -0.93, "RPBE": -0.86, "optB86b-vdW": -0.93}, "r²SCAN mean Bader charges, e": {"Ti": 1.63, "Si": -1.05, "C": -1.92}}, "values": {"migration barrier, eV": {"r²SCAN": 0.64, "PBEsol": 1.08, "RPBE": 0.85, "optB86b-vdW": 1.06}, "solution energy, eV": {"r²SCAN": 2.02, "PBEsol": 2.01, "RPBE": 1.88, "optB86b-vdW": 2.02}, "highest saddle over the guest's own element, eV": {"r²SCAN": 2.66, "PBEsol": 3.1, "RPBE": 2.73, "optB86b-vdW": 3.08}, "directions": "That barrier is for travel within the (0 0 1) plane or any equivalent.", "migration barrier in all three dimensions (an upper bound), eV": {"r²SCAN": 6.16, "PBEsol": 5.68, "RPBE": 5.66, "optB86b-vdW": 5.56}, "agreement": "r²SCAN, PBEsol, RPBE and optB86b-vdW put the migration barrier from 0.64 to 1.08 eV, a spread of 69% of r²SCAN's value."}, "rates": {"about": "Each is log₁₀ of a rate in s⁻¹, as ν exp(−E/kT) with that functional's energy. ν is 3.7 THz, the frequency in a sine-shaped well of the limiting hop's r²SCAN height, length and mass. That leaves out the entropy and the number of equivalent hops, which can add two or more decades, and an error of 0.1 eV is 0.75 decades at 400 °C.", "one interstitial's passages over the highest saddle": {"100 °C": {"r²SCAN": 4.0, "PBEsol": -2.0, "RPBE": 1.0, "optB86b-vdW": -1.8}, "400 °C": {"r²SCAN": 7.8, "PBEsol": 4.5, "RPBE": 6.2, "optB86b-vdW": 4.6}, "800 °C": {"r²SCAN": 9.6, "PBEsol": 7.5, "RPBE": 8.5, "optB86b-vdW": 7.6}}}, "the lowest form, in r²SCAN": {"form": "The guest lies off the sites, 0.96 Å from the nearest. Empty or shared site: Si (1.0 Å from the guest). An atom of Si lies off the sites, 2.24 Å from the guest.", "guest's nearest atoms' distances, Å": {"Si": [2.24, 2.34, 2.46, 2.66], "Ti": [2.52, 2.52, 2.67, 2.67]}, "guest's Bader charge, e": -0.25, "guest's Bader volume, Å³": 14.1, "guest's moment, μB": 0.92, "relaxation volume, Å³": 10.8, "atoms around the guest (x y z from it, Å)": "Si 2.19 -0.47 0.00; Si -2.31 0.40 0.00; Si -0.68 -2.36 0.00; Ti -0.65 1.19 -2.12; Ti -0.65 1.19 2.12; Si -0.41 2.63 0.00; Ti 0.89 -1.46 2.05; Ti 0.89 -1.46 -2.05; Ti -2.15 -1.43 2.03; Ti -2.15 -1.43 -2.03; C -0.62 -0.59 -3.20; C -0.62 -0.59 3.20; Ti 2.43 1.20 2.01; Ti 2.43 1.20 -2.01"}, "the highest saddle, in r²SCAN": {"on a hop in which": "the guest moves 1.47 Å, an atom of Si moves 1.46 Å and an atom of Si moves 1.43 Å", "guest's nearest atoms' distances, Å": {"Si": [2.34, 2.34, 2.36], "Ti": [2.69, 2.69, 2.76, 2.76, 2.8, 2.8]}, "guest's Bader charge, e": -0.04, "guest's Bader volume, Å³": 14.1, "guest's moment, μB": 3.19, "relaxation volume, Å³": 14.7, "atoms around the guest (x y z from it, Å)": "Si 2.28 -0.50 0.00; Si -1.80 -1.49 0.00; Si -0.79 2.22 0.00; Ti 1.44 0.88 -2.09; Ti 1.44 0.88 2.09; Ti -0.14 -1.82 -2.07; Ti -0.14 -1.82 2.07; Ti -1.69 0.86 -2.06; Ti -1.69 0.86 2.06; C -0.13 -0.02 -3.15; C -0.13 -0.02 3.15"}, "path": {"about": "Energies here are r²SCAN's with the quicker settings, over form A, which is the lowest with the final ones. These hops can be repeated without end, and each round advances the guest by 2.66 Å along [2 1 0] on average.", "forms": {"A": {"energy, eV": 0.0, "form": "The guest lies off the sites, 0.96 Å from the nearest. Empty or shared site: Si (1.0 Å from the guest). An atom of Si lies off the sites, 2.24 Å from the guest."}}, "hops": [{"from": "A", "to": "A", "in which": "the guest moves 1.47 Å, an atom of Si moves 1.46 Å and an atom of Si moves 1.43 Å", "top, eV": 0.64}, {"from": "A", "to": "A", "in which": "the guest moves 1.45 Å", "top, eV": 0.32}]}, "run_times": ["r²SCAN relaxation of the perfect supercell, in our DFT code (192 atoms): 189 s on 16 vCPUs (AMD EPYC).", "r²SCAN single points at the full cutoff, on the fine mesh with a search for lower electronic states, and on the coarse mesh, in our DFT code (192 atoms): 57 s on one H200.", "single points in PBEsol, RPBE, optB86b-vdW, in our DFT code (192 atoms): 591 s on 8 vCPUs (AMD EPYC).", "relaxations of a reference crystal or molecule in each functional, in our DFT code, 10 runs (2 to 12 atoms): 5 to 91 s each on 8 vCPUs (AMD EPYC).", "a search for forms and paths with the learned potential PET-OMat-S 1.0, which only proposes structures (193 atoms): 1,248 s on 8 vCPUs (Intel Xeon).", "a stretch of the search for the lowest path, which is many r²SCAN relaxations and elastic bands, in our DFT code, 2 runs (193 atoms): 1 to 2,917 s each on one H100.", "r²SCAN single points at the full cutoff, on the fine mesh with a search for lower electronic states, and on the coarse mesh, in our DFT code, 3 runs (193 atoms): 49 to 55 s each on one H100.", "single points in PBEsol, RPBE, optB86b-vdW, in our DFT code (193 atoms): 100 s on one H100."]}